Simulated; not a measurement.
{"formula": "La2Co3Sn", "space_group": "R-3m", "property": "plasma frequency and Fermi velocity", "method": {"name": "r²SCAN", "program": "The DFT code and BoltzTraP2 26.3.1", "known_error": "In our tests on 28 metals, its plasma frequencies missed the measured ones by 13% in the median and were mostly too high, most of all in the magnets Fe and FeSn, at 1.7 and 2.6 times the measured."}, "notes": ["BoltzTraP2 interpolated the bands from 189 irreducible k-points. The sums over the Fermi surface are at 300 K, without spin–orbit coupling. The plasma frequency is Drude's, unscreened. All electrons are taken to have one mean free path λ, which isn't calculated. Correlations that make electrons heavier are left out.", "These are the figures of the magnetic order that is given, and can change much with that order.", "The remaining notes are on the crystal's structure and ground state.", "r²SCAN can give a metal moments that are too large, or that the real one lacks, and can choose the wrong order."], "caution": "The crystal's structure or ground state is in some doubt; see the notes after the results.", "structure": {"cell": {"a": 5.419, "c": 14.192}, "sites": [["La", "6c", 0, 0, 0.3893], ["Co", "9d", 0.5, 0, 0.5], ["Sn", "3a", 0, 0, 0]], "relaxed_in": "r²SCAN", "starting_structure": "a guess, made by putting other elements into a known structure and scaling its cell"}, "values": {"plasma_frequency_eV": 2.79, "rms_fermi_velocity_1e5_m_per_s": 2.86, "resistivity_times_mean_free_path_1e-16_ohm_m2": 19.8, "lowest_plasma_frequency_eV": 2.53, "highest_plasma_frequency_eV": 3.26, "resistivity_times_mean_free_path_along_best_axis_1e-16_ohm_m2": 15.1, "resistivity_times_mean_free_path_along_worst_axis_1e-16_ohm_m2": 23.5, "spin_polarisation_of_current_percent": 24}, "ground_state": {"method": "r²SCAN", "program": "dft", "energy_above_hull_meV_per_atom": 309, "magnetic_order": "ferromagnetic"}, "notes_on_the_results": {"notes": ["The plasma frequency is 2.53 eV in the ab plane and 3.26 along c, with a root mean square of 2.79.", "The resistivity times λ is 23.5 × 10⁻¹⁶ Ω m² in the ab plane and 15.1 along c, with a harmonic mean of 19.8.", "The mean plasma frequency is 2.20 eV for the majority spin and 1.72 eV for the minority spin, which add in squares. In these sums the two spins have 0.35 and 0.38 states per eV and atom, with root-mean-square velocities of 3.24 and 2.45 × 10⁵ m/s. With one relaxation time, the current's spin polarisation is 24%, in favour of the majority spin.", "The remaining notes are on the crystal's structure and ground state.", "The crystal's relaxation moved far from the starting structure."]}, "run_times": {"this_property": ["r²SCAN single point with band energies, 3 runs (6 atoms, 800 k-points, spin-polarised): from 13 s (bands at 85 k-points) to 23 s (bands at 320 k-points) on 16 vCPUs (AMD EPYC), summing to 51 s.", "BoltzTraP2, band interpolation and Boltzmann transport, 2 runs (6 atoms): 5 s (10 bands, 189 irreducible k-points) and 6 s (9 bands, 85 irreducible k-points) on 4 vCPUs (AMD EPYC).", "Together these used 14 vCPU-minutes."]}}